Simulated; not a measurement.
{"property": "nucleation of a metal on a surface: a small cluster, flat against heaped", "metal": "Sn", "atoms": 4, "substrate": "monolayer 1T-HfS₂", "series": ["Sn clusters on monolayer 1T-HfS₂, by the number of atoms", "Clusters of 4 atoms on monolayer 1T-HfS₂, by the metal", "Clusters of 4 Sn atoms, by the substrate"], "slab": "It's one free-standing layer. Its cell has 48 atoms.", "method": "Plane-wave PAW DFT, with a dipole correction, a 2×2 k-mesh and 0.03 eV of Gaussian smearing, from which the energies are extrapolated to none. r²SCAN+rVV10 (cutoff 450 eV) chose the structures. PBEsol (420 eV) and rev-vdW-DF2 (420 eV) relaxed those again wherever they give a value, with no wider search. Each of these has its own lattice constant. HSE06+D3(BJ) (420 eV) gives single points on r²SCAN+rVV10's structures. In the DFT code each final energy had a search for lower electronic states with collinear spins, which doesn't try every magnetic order. There is no spin–orbit, zero-point or thermal term, and no vibrations were calculated. The free atom is in each method's lowest state, which needn't be the real atom's.", "search": "The learned potentials PET-MAD-S v1.6.0 and PET-OMat-S v1.0.0 (with D3) and a third one relaxed 450 random, grown and altered starts, and any that split or came within 4.3 Å of its periodic image was dropped. r²SCAN+rVV10 at 450 eV on a 1×1 k-mesh shifted off Γ began to relax 17 of their low structures, and went on with 5, of which 3 had the full settings. A potential also chose some of the relaxations' steps, but every structure here ends on DFT's own forces (at most 0.06 eV/Å, or 0.08 in the other relaxed methods).", "definitions": "A cluster is heaped if an atom sits on top of others, or stands over 1.2 Å above one and clearly further from the slab, so an upright one counts. Any other is called flat, and can be tilted, puckered or even three-dimensional. Either may be a saddle. One under which a bond of the slab has parted counts apart, as reacted. Reactions, alloying and defects weren't searched for. But for their difference, the energies are of the lower of flat and heaped, and a positive binding is a gain.", "known_errors": "This method missed our own marks against measurements. In r²SCAN+rVV10, dimers' binding on metals had a median error of 47% (0.09 eV; always guessing the measured median gives 34%), too strong in 6 of 14, with the right sign in 10 of 11 changes over 0.1 eV. Lone atoms' binding, nearly all on metals, had a median error of 26% (0.53 eV; always guessing the measured median gives 15%), too strong in 21 of 26, with the right sign in 48 of 62 changes over 0.1 eV. Whether the flat cluster of six is the lower gave the observed wetting in 50 of 59 pairs, and wrongly said 'wets' in 9 and 'does not wet' in 0, while guessing that metals alone are wetted gets 50. No nitride, silica or passivated face was among these. A search of twice the effort from another seed, on 25 random pairs of this sort, ended over 0.1 eV lower for 8 of 129 structures and as much higher for 1 (by at most 1.2 eV, or 11% of that one's binding against free atoms). It found 6 forms that the first hadn't, and missed 3. With a denser mesh (and a metal one layer thicker) or a wider sheet, the binding per atom of 12 clusters of four against free atoms moved by at most 0.09 eV (2%). Heaped less flat moved by at most 0.11 eV (10% of its mean size), but for one case whose new search missed the lowest heap, by 2.0 eV.", "doubts": ["Some of these results are doubtful; see the notes after them."], "energies_eV": {"heaped less flat, for the whole cluster (positive if flat is lower)": {"r²SCAN+rVV10": 1.19, "PBEsol": 0.91, "rev-vdW-DF2": 1.0, "HSE06+D3(BJ)": 1.15}, "binding per atom, against lone adatoms": {"r²SCAN+rVV10": 0.65, "PBEsol": 0.23, "rev-vdW-DF2": 0.39, "HSE06+D3(BJ)": 0.81}, "binding of the last atom, against a lone adatom": {"r²SCAN+rVV10": 1.61, "PBEsol": 0.85, "rev-vdW-DF2": 1.13}, "binding per atom, against free atoms": {"r²SCAN+rVV10": 2.64, "PBEsol": 2.91, "rev-vdW-DF2": 2.72, "HSE06+D3(BJ)": 2.73}, "binding against two clusters, of 2 and 2 atoms": {"r²SCAN+rVV10": 2.27, "PBEsol": 1.38, "rev-vdW-DF2": 1.94, "HSE06+D3(BJ)": 2.19}}, "agreement_on_the_sign": {"heaped less flat, for the whole cluster (positive if flat is lower)": "all 4 methods agree", "binding per atom, against lone adatoms": "all 4 methods agree"}, "structures_in_r²SCAN+rVV10": {"surface_cell_ang": [[14.53, 0.0], [7.27, 12.59]], "flat": {"shape": "planar", "raised_atoms": 0, "distances_between_neighbours_ang": [2.99, 2.99, 2.99, 2.99, 3.14], "each_atom's_nearest_in_the_slab_ang": ["S 2.58", "S 2.66", "S 2.58", "S 2.66"], "heights_over_the_clean_slab's_highest_atom_but_H_ang": [2.43, 2.58, 2.42, 2.57], "largest_move_of_a_slab_atom_but_H_ang": 0.29, "bader_charge_e": 1.21, "atoms'_Hirshfeld_moments_muB": [0.0, 0.0, 0.0, 0.0], "moment_of_the_cell_muB": 0.3, "work_function_eV": 4.42, "binding_within_the_cluster_lifted_off_and_frozen_eV": 8.78, "binding_of_that_frozen_cluster_to_the_slab_eV": 1.79, "distance_to_its_periodic_image_ang": 10.4, "atoms_from_its_middle_ang": ["Sn -0.79 1.36 -0.07", "Sn 2.19 1.28 0.08", "Sn 0.79 -1.36 -0.08", "Sn -2.19 -1.28 0.07"], "nearest_slab_atoms_ang": ["S 0.86 -1.51 -2.65", "S -0.90 1.55 -2.64", "S 2.60 1.53 -2.54", "S -2.66 -1.50 -2.54"]}, "heaped": {"shape": "three-dimensional", "raised_atoms": 1, "distances_between_neighbours_ang": [2.83, 2.83, 2.83, 3.69, 3.71, 3.72], "each_atom's_nearest_in_the_slab_ang": ["S 2.66", "S 2.66", "S 4.72", "S 2.66"], "heights_over_the_clean_slab's_highest_atom_but_H_ang": [2.38, 2.38, 4.22, 2.37], "largest_move_of_a_slab_atom_but_H_ang": 0.24, "bader_charge_e": 1.25, "atoms'_Hirshfeld_moments_muB": [0.0, 0.0, 0.0, 0.0], "moment_of_the_cell_muB": 0.8, "work_function_eV": 4.36, "binding_within_the_cluster_lifted_off_and_frozen_eV": 7.49, "binding_of_that_frozen_cluster_to_the_slab_eV": 1.89, "distance_to_its_periodic_image_ang": 11.4, "atoms_from_its_middle_ang": ["Sn 1.09 1.83 -0.46", "Sn 1.07 -1.85 -0.46", "Sn -0.01 0.00 1.39", "Sn -2.15 0.02 -0.47"], "nearest_slab_atoms_ang": ["S -1.73 1.02 -2.90", "S 0.02 -2.02 -2.90", "S 1.79 1.02 -2.89"]}}, "states_in_HSE06+D3(BJ)": {"flat": {"moment_of_the_cell_muB": 1.5, "work_function_eV": 4.25}, "heaped": {"moment_of_the_cell_muB": 1.0, "work_function_eV": 4.18}, "clean slab": {"band_edges_from_the_vacuum_on_a_3x3_mesh_through_Gamma_eV": [-7.02, -4.89]}, "D3's_part_of_heaped_less_flat_which_can_jump_with_coordination_eV": 0.05}, "lone_adatom": {"binding_against_the_free_atom_eV": {"r²SCAN+rVV10": 1.99, "PBEsol": 2.68, "rev-vdW-DF2": 2.33, "HSE06+D3(BJ)": 1.93}, "in_r²SCAN+rVV10": {"each_atom's_nearest_in_the_slab_ang": ["S 2.61, S 2.61, S 2.62"], "heights_over_the_clean_slab's_highest_atom_but_H_ang": [1.59], "largest_move_of_a_slab_atom_but_H_ang": 0.32, "bader_charge_e": 1.1, "atoms'_Hirshfeld_moments_muB": [0.0], "moment_of_the_cell_muB": 0.0, "work_function_eV": 4.52}}, "free_atom's_unpaired_electrons": {"r²SCAN+rVV10": 2.0, "PBEsol": 2.0, "rev-vdW-DF2": 2.0, "HSE06+D3(BJ)": 2.0}, "clean_slab_in_r²SCAN+rVV10": {"band_edges_from_the_vacuum_on_a_3x3_mesh_through_Gamma_eV": [-6.71, -5.08]}, "other_runs": "Those of the lone adatom, the clean slab and the other references are in this pair's record of two atoms, and each smaller cluster's in its own.", "notes_on_the_results": {"doubts": ["The program questioned the state or energy of the lone adatom in HSE06+D3(BJ) (excitonic_instability), the flat cluster in HSE06+D3(BJ) (excitonic_instability), the heaped cluster in HSE06+D3(BJ) (excitonic_instability), the free atom in PBEsol (fractionally_occupied_shell) and the free atom in rev-vdW-DF2 (fractionally_occupied_shell)."]}, "run_times": ["relaxations with a learned potential, and not DFT, 5 runs (52 atoms): 1 to 16 s each on one shared H100.", "search for a cluster's structures on the learned potential PET-MAD-S v1.6.0 (52 atoms): 173 s on 8 vCPUs (AMD EPYC).", "search for a cluster's structures on the learned potential PET-OMat-S v1.0.0 (52 atoms): 156 s on 8 vCPUs (Intel Xeon).", "r²SCAN+rVV10 points of a first look at a cluster, in the DFT code, 8 runs (52 atoms): 11 to 13 s each on one H100.", "r²SCAN+rVV10 points of a first look at a cluster (first steps chosen on PET-OMat-S v1.0.0, corrected to them), in the DFT code, 6 runs (52 atoms): 17 to 20 s each on one H100.", "r²SCAN+rVV10 points of a first look at a cluster (first steps chosen on PET-MAD-S v1.6.0, corrected to them), in the DFT code, 3 runs (52 atoms): 19 to 22 s each on one H100.", "r²SCAN+rVV10 points that relax a cluster, in the DFT code, 2 runs (52 atoms): 8 to 9 s each on one H100.", "r²SCAN+rVV10 points that relax a cluster (first steps chosen on PET-MAD-S v1.6.0, corrected to them), in the DFT code, 2 runs (52 atoms): 15 to 48 s each on one H100.", "r²SCAN+rVV10 points that relax a cluster (first steps chosen on PET-OMat-S v1.0.0, corrected to them), in the DFT code (52 atoms): 62 s on one H100.", "r²SCAN+rVV10 points that relax a cluster, with the search for lower states (first steps chosen on PET-OMat-S v1.0.0, corrected to them), in the DFT code (52 atoms): 37 s on one H100.", "r²SCAN+rVV10 points that relax a cluster, with the search for lower states (first steps chosen on PET-MAD-S v1.6.0, corrected to them), in the DFT code (52 atoms): 37 s on one H100.", "r²SCAN+rVV10 points that relax a cluster, with the search for lower states, in the DFT code (52 atoms): 29 s on one H100.", "PBEsol points that relax a cluster, with the search for lower states (first steps chosen on PET-OMat-S v1.0.0, corrected to them), in the DFT code (52 atoms): 20 s on one H100.", "rev-vdW-DF2 points that relax a cluster, with the search for lower states (first steps chosen on PET-OMat-S v1.0.0, corrected to them), in the DFT code (52 atoms): 23 s on one H100.", "HSE06+D3(BJ) single point of a cluster on its slab, with the search for lower states, in the DFT code, 2 runs (52 atoms): 51 to 142 s each on one H100.", "r²SCAN+rVV10 single points of a cluster lifted off its slab, with the search for lower states, in the DFT code, 2 runs (4 atoms): 9 to 10 s each on one H100.", "PBEsol points that relax a cluster, with the search for lower states (first steps chosen on PET-MAD-S v1.6.0, corrected to them), in the DFT code (52 atoms): 36 s on one H100.", "rev-vdW-DF2 points that relax a cluster, with the search for lower states (first steps chosen on PET-MAD-S v1.6.0, corrected to them), in the DFT code (52 atoms): 25 s on one H100."]}